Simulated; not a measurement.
{"material": "Cmcm TaB(010) on C2/c Ta₂O₅(111)", "family": "metals on semiconductors and insulators", "design": {"substrate": "Ta2O5", "film": "TaB", "fit": 1}, "method": "One abrupt interface between two stoichiometric slabs in vacuum, at 0 K, with the film strained to the substrate. Indices are on the axes of each space group's standard setting. Each crystal was relaxed beforehand in r²SCAN+rVV10 in VASP. The learned potential PET-MAD ranked its faces and endings, and with D3 chose the arrangement, and but for magnetic metals and some other magnets set the film's thinning and inner displacements and each slab's far face, which DFT holds as they are. r²SCAN+rVV10 in our DFT code (PAW, 480 eV, dipole correction) relaxed up to 6 Å on each side of the interface, and the same atoms of each slab alone, for up to three pairs of endings. The values are those of the pair with the highest work of separation less the cost of its two cuts, which is the potential's less what the bare slabs gain in DFT. Band edges are those of the unstrained bulk crystals in HSE06, plus any spin–orbit shift from r²SCAN in VASP, lined up by the atoms' potentials in each slab's middle, and followed to the interface along any field there.", "check_against_measurements": {"summary": "The barriers were compared with published measurements on 249 pairs, whatever face was measured and with a pair's two barriers related by its measured gap, and were 0.45 eV off for electrons and 0.53 for holes (root mean square), with the largest misses on wide gaps. Their differences between two substrates under one metal beat predicting none, though for electrons only narrowly without the gaps of over 5 eV, but those between two metals on one substrate didn't: they were 0.44 eV off against 0.38, though 70% of those measured at 0.2 eV or more had the right sign. The works were compared with those of 62 pairs, mostly from liquid drops on ceramics or glass and then raised by 28% (the median by which the solid metals' calculated surface energies exceed their liquids' measured surface tensions), and were 0.76 J/m² too high on average, most of all on nitrides, SiC and diamond, and their differences were worse than predicting none (1.04 against 0.54 J/m²). The dipole is unchecked. Where two metals' barriers were calculated to differ by 0.65 eV or more, the measured difference was typically a third of that, so a ranking of metals is the calculation's, and may not hold in real contacts. The 25 electron barriers that were calculated at 0.6 eV or less, with 1.5 eV or more for holes, were 0.5 eV too low on average. About a fifth of the library was added after this comparison: most of its magnets, ordered alloys and semimetals, every crystal of over 24 atoms, and those with Pr, Nd or a noble gas. Eleven electron barriers with those metals, seven of them Cr's, were then 0.77 eV off, or 0.43 without Cr on BN, which was 2.2 eV too low. Three more were stopped unfinished.", "properties": {"electron barrier": {"bar": "missed, with an error in a change of substrate of 0.63 eV, against a bar of 0.40 and 1.31 for predicting no change", "least_change_taken_as_resolved": "0.65 eV"}, "hole barrier": {"bar": "missed, with an error in a change of substrate of 0.80 eV, against a bar of 0.40 and 1.71 for predicting no change", "least_change_taken_as_resolved": "0.8 eV"}}, "failed": {"a barrier's change between two metals on one substrate": "an error of 0.44 eV, against a bar of 0.40 and 0.38 for predicting no change", "work of separation": "an error in a change of 1.04 J/m², against a bar of 0.45 and 0.54 for predicting no change"}}, "known_limit": "Against measurements of liquid metals on crystals with a gap, this method's works of separation did worse than predicting no change. They are those of ideal, clean faces, and can be many times the measured ones, above all on diamond, SiC and nitrides. Our DFT code often warns that a k-mesh, which is shifted off Γ, lacks the crystal's symmetry. For 107 bulk crystals with that warning, the HSE06 gaps were within 0.1 eV of VASP's. Its effect on the slabs is untested.", "warnings": ["This is the B form of Ta₂O₅, which is made under pressure, and not the form of usual films.", "Nothing tests how far the two crystals would react in time, or whether this interface could be grown. Other faces, endings or oxygen contents can give very different values."], "substrate": {"formula": "Ta2O5", "space_group": "C2/c", "lattice_lengths_A": [12.798, 4.838, 5.511], "face": "(111)", "cells_in_the_ending": 1, "outer_planes_before_relaxing": "O₂, Ta₂O₂ at 0.8 Å, O₂ at 1.3 Å, Ta₂O₂ at 1.9 Å", "on_the_relaxed_bare_face": "each element's outermost atom lies at a depth of 0.0 Å for O and 0.8 Å for Ta", "hse06_gap_eV": 4.69, "r2scan_rvv10_gap_without_spin_orbit_coupling_eV": 3.68, "spin_orbit_coupling_included": true, "bare_ionisation_energy_eV": 8.27, "bare_electron_affinity_eV": 3.59}, "film": {"formula": "TaB", "space_group": "Cmcm", "lattice_lengths_A": [3.273, 8.664, 3.15], "face": "(010)", "cells_in_the_ending": 1, "outer_planes_before_relaxing": "Ta, B at 0.7 Å, B at 1.8 Å, Ta at 2.5 Å", "on_the_relaxed_bare_face": "each element's outermost atom lies at a depth of 0.0 Å for Ta and 0.8 Å for B", "note": "The lattice lengths are the unstrained crystal's, and the bare levels the strained film's.", "bare_work_function_eV": 4.56}, "fit": "5 cells of TaB(010) on 1 of Ta₂O₅(111), with [102] along [1-10], in 50.1 Å² and 144 atoms; the film is strained by +1.3% and −4.1% in the plane and +1.0% along its normal", "values": {"electron_barrier_eV": 0.72, "hole_barrier_eV": 3.96, "work_of_separation_J_per_m2": 3.31, "shortest_distance_across_A": 1.91, "interface_dipole_eV": 0.25}, "standard_errors": {}, "definitions": {"electron_barrier_eV": "The substrate's conduction edge less the Fermi level.", "hole_barrier_eV": "The Fermi level less the substrate's valence edge.", "work_of_separation_J_per_m2": "The energy to part the interface into two relaxed slabs, with the film still strained.", "shortest_distance_across_A": "The shortest distance between an atom of the substrate and one of the film.", "interface_dipole_eV": "How far joining raises the film's levels against the substrate's, from where a common vacuum level puts them."}, "search": ["the learned potential PET-MAD, with D3's dispersion, relaxed 32 placings of 2 pairs of endings, and has a work of separation of 3.21 J/m² for this one", "Ta₂O₅ ends, before relaxing and in one cell of its face, in O₂, Ta₂O₂ at 0.8 Å, O₂ at 1.3 Å, Ta₂O₂ at 1.9 Å", "TaB ends, before relaxing and in one cell of its face, in Ta, B at 0.7 Å, B at 1.8 Å, Ta at 2.5 Å"], "other_endings": ["in the same DFT with TaB ending in B, Ta at 0.7 Å, Ta at 2.5 Å, which ranks 1.76 J/m² behind: electron barrier 1.40 eV, hole barrier 3.29 eV, dipole −0.10 eV and work of separation 1.69 J/m², with a bare work function of 4.88 eV for TaB and Ta–O nearest across (its joined cell's furthest atom, of O, moved 0.90 Å)"], "bonding": "shortest distance across 1.91 Å (Ta–O, the film's atom first); contacts within 1.17 times their covalent radii and 0.7 Å of both atoms' shortest: Ta–O 10.0 per nm² at 1.91–2.13 Å, B–Ta 2.0 per nm² at 2.57 Å", "structure": {"cell_A": [[6.841, 0.0, 0.0], [-0.434, 7.32, 0.0], [0.0, 0.0, 46.08]], "symbols": "O O O Ta O Ta O O Ta O Ta O O O O O O Ta O Ta O O Ta O Ta O O O O O O Ta O Ta O O Ta O Ta O O O O O O Ta O Ta O O Ta O Ta O O O O O O Ta O Ta O O Ta O Ta O O O O O O Ta O Ta O O Ta O Ta O O O Ta B B Ta Ta B B Ta Ta B B Ta Ta B B Ta Ta B B Ta Ta B B Ta Ta B B Ta Ta B B Ta Ta B B Ta Ta B B Ta Ta B B Ta Ta B B Ta Ta B B Ta Ta B B Ta Ta B B Ta", "substrate_atoms": 84, "positions_from_the_learned_potential_A": [[-0.03, 6.26, 7.0], [2.84, 6.93, 7.14], [1.91, 4.12, 7.62], [0.03, 4.46, 7.81], [4.9, 4.38, 7.78], [0.15, 0.58, 7.96], [-0.09, 2.36, 7.43], [3.64, 2.03, 8.45], [3.43, 3.82, 8.79], [5.51, 0.1, 8.9], [3.55, 0.09, 8.79], [1.54, 0.64, 9.18], [0.15, 4.94, 9.53], [2.74, 5.66, 9.7], [1.96, 3.2, 10.35], [4.52, 3.85, 10.49], [3.56, 0.96, 10.96], [1.61, 1.49, 11.22], [6.51, 1.55, 11.19], [1.42, 5.09, 11.2], [1.0, 6.84, 11.55], [4.97, 6.3, 11.77], [5.09, 0.75, 12.19], [-0.04, 4.29, 12.16], [4.9, 4.38, 12.21], [2.85, 4.94, 12.51], [1.89, 2.04, 12.92], [4.46, 2.63, 13.05], [3.68, 0.18, 13.68], [6.25, 0.76, 13.81], [4.85, 5.19, 14.23], [2.82, 5.73, 14.49], [0.91, 5.82, 14.51], [3.06, 2.04, 14.52], [2.72, 3.8, 14.95], [-0.15, 3.23, 15.09], [6.36, 4.99, 15.51], [1.66, 1.21, 15.53], [6.59, 1.3, 15.54], [4.56, 1.84, 15.81], [3.17, 6.27, 16.22], [5.74, 6.85, 16.35], [4.96, 4.4, 16.98], [0.68, 4.99, 17.11], [6.56, 2.09, 17.53], [4.53, 2.63, 17.79], [2.62, 2.73, 17.81], [4.33, 6.26, 17.82], [4.43, 0.71, 18.25], [1.56, 0.13, 18.39], [1.23, 1.89, 18.81], [2.94, 5.43, 18.83], [1.03, 5.53, 18.84], [5.84, 6.07, 19.11], [4.88, 3.17, 19.52], [0.61, 3.76, 19.65], [6.67, 1.3, 20.28], [2.4, 1.89, 20.41], [1.0, 6.32, 20.83], [5.9, 6.82, 21.03], [3.95, 6.94, 21.14], [6.0, 3.16, 21.06], [5.7, 4.91, 21.56], [2.86, 4.43, 21.94], [2.65, 6.27, 22.31], [4.63, 2.35, 22.19], [2.72, 2.49, 22.09], [0.69, 3.0, 22.37], [6.08, 7.31, 22.85], [2.19, 0.74, 22.95], [1.11, 5.6, 23.72], [3.65, 6.56, 23.88], [2.55, 3.07, 24.2], [0.57, 3.82, 24.2], [5.52, 4.14, 24.29], [0.74, 0.16, 24.4], [0.26, 1.88, 24.71], [4.63, 1.66, 25.68], [4.08, 3.44, 25.22], [5.89, 6.67, 25.75], [3.8, 6.98, 25.87], [2.25, 0.2, 25.8], [0.74, 4.04, 26.05], [3.22, 5.05, 25.84], [1.94, 4.16, 39.08], [-0.15, 4.89, 38.28], [1.17, 5.63, 37.33], [5.92, 6.36, 36.55], [1.17, 5.63, 34.72], [5.92, 6.36, 33.98], [1.94, 4.16, 32.96], [-0.15, 4.9, 32.21], [1.94, 4.16, 30.38], [-0.15, 4.91, 29.63], [1.18, 5.63, 28.66], [5.94, 6.39, 27.81], [0.4, 7.09, 39.08], [5.58, 0.5, 38.28], [0.06, 1.23, 37.33], [4.81, 1.97, 36.55], [0.06, 1.24, 34.72], [4.81, 1.97, 33.98], [0.4, 7.09, 32.96], [5.58, 0.5, 32.2], [0.4, 7.1, 30.38], [5.57, 0.51, 29.56], [0.05, 1.25, 28.61], [4.77, 2.02, 27.8], [6.13, 2.7, 39.08], [4.04, 3.43, 38.28], [5.36, 4.16, 37.33], [3.27, 4.9, 36.55], [5.36, 4.16, 34.72], [3.27, 4.9, 33.98], [6.13, 2.7, 32.96], [4.04, 3.43, 32.2], [6.13, 2.7, 30.38], [4.04, 3.42, 29.64], [5.38, 4.19, 28.66], [3.32, 4.84, 27.86], [4.59, 5.63, 39.08], [2.5, 6.36, 38.28], [3.82, 7.09, 37.33], [2.16, 0.5, 36.55], [3.82, 7.09, 34.72], [2.16, 0.5, 33.98], [4.59, 5.63, 32.96], [2.5, 6.36, 32.2], [4.59, 5.65, 30.36], [2.51, 6.36, 29.59], [3.82, 7.09, 28.47], [2.13, 0.48, 27.82], [3.48, 1.24, 39.08], [1.39, 1.97, 38.28], [2.71, 2.7, 37.33], [0.62, 3.43, 36.55], [2.71, 2.7, 34.72], [0.62, 3.43, 33.98], [3.48, 1.24, 32.96], [1.39, 1.97, 32.21], [3.49, 1.22, 30.35], [1.38, 1.96, 29.62], [2.7, 2.68, 28.65], [0.61, 3.46, 27.85]], "relaxed_positions_A": [[-0.03, 6.26, 7.0], [2.84, 6.93, 7.14], [1.91, 4.12, 7.62], [0.03, 4.46, 7.81], [4.9, 4.38, 7.78], [0.15, 0.58, 7.96], [-0.09, 2.36, 7.43], [3.64, 2.03, 8.45], [3.43, 3.82, 8.79], [5.51, 0.1, 8.9], [3.55, 0.09, 8.79], [1.54, 0.64, 9.18], [0.15, 4.94, 9.53], [2.74, 5.66, 9.7], [1.96, 3.2, 10.35], [4.52, 3.85, 10.49], [3.56, 0.96, 10.96], [1.61, 1.49, 11.22], [6.51, 1.55, 11.19], [1.42, 5.09, 11.2], [1.0, 6.84, 11.55], [4.97, 6.3, 11.77], [5.09, 0.75, 12.19], [-0.04, 4.29, 12.16], [4.9, 4.38, 12.21], [2.85, 4.94, 12.51], [1.89, 2.04, 12.92], [4.46, 2.63, 13.05], [3.68, 0.18, 13.68], [6.25, 0.76, 13.81], [4.85, 5.19, 14.23], [2.82, 5.73, 14.49], [0.91, 5.82, 14.51], [3.06, 2.04, 14.52], [2.72, 3.8, 14.95], [-0.15, 3.23, 15.09], [6.36, 4.99, 15.51], [1.66, 1.21, 15.53], [6.59, 1.3, 15.54], [4.56, 1.84, 15.81], [3.17, 6.27, 16.22], [5.74, 6.85, 16.35], [4.96, 4.4, 16.98], [0.68, 4.99, 17.11], [6.56, 2.09, 17.53], [4.53, 2.63, 17.79], [2.62, 2.73, 17.81], [4.33, 6.26, 17.82], [4.43, 0.71, 18.25], [1.56, 0.13, 18.39], [1.23, 1.89, 18.81], [2.94, 5.43, 18.83], [1.03, 5.53, 18.84], [5.84, 6.07, 19.11], [4.88, 3.17, 19.52], [0.61, 3.76, 19.65], [6.67, 1.3, 20.28], [2.4, 1.89, 20.41], [1.0, 6.32, 20.83], [5.91, 6.83, 21.09], [3.96, 6.94, 21.12], [6.01, 3.16, 21.1], [5.7, 4.9, 21.55], [2.86, 4.4, 21.93], [2.68, 6.27, 22.34], [4.65, 2.34, 22.19], [2.74, 2.47, 22.11], [0.69, 2.99, 22.39], [6.09, 7.33, 22.87], [2.2, 0.73, 22.95], [1.11, 5.59, 23.72], [3.67, 6.52, 23.85], [2.59, 3.04, 24.18], [0.65, 3.8, 24.25], [5.6, 4.1, 24.31], [0.76, 0.13, 24.46], [0.32, 1.87, 24.76], [4.64, 1.6, 25.68], [4.15, 3.39, 25.21], [5.89, 6.62, 25.71], [3.82, 6.95, 25.94], [2.29, 0.15, 25.77], [0.89, 4.09, 26.09], [3.35, 5.02, 25.83], [1.96, 4.11, 39.1], [-0.14, 4.84, 38.31], [1.19, 5.58, 37.36], [5.94, 6.31, 36.58], [1.19, 5.58, 34.75], [5.94, 6.31, 34.0], [1.96, 4.12, 32.98], [-0.13, 4.85, 32.24], [1.95, 4.11, 30.39], [-0.13, 4.86, 29.63], [1.2, 5.59, 28.67], [5.96, 6.35, 27.81], [0.42, 7.04, 39.1], [5.6, 0.45, 38.31], [0.08, 1.19, 37.36], [4.83, 1.92, 36.58], [0.08, 1.19, 34.75], [4.83, 1.92, 34.0], [0.42, 7.04, 32.98], [5.6, 0.45, 32.23], [0.42, 7.04, 30.4], [5.59, 0.46, 29.58], [0.07, 1.2, 28.63], [4.81, 1.98, 27.78], [6.15, 2.65, 39.1], [4.06, 3.38, 38.31], [5.38, 4.11, 37.36], [3.29, 4.85, 36.58], [5.38, 4.12, 34.75], [3.29, 4.85, 34.0], [6.15, 2.65, 32.98], [4.06, 3.38, 32.23], [6.15, 2.65, 30.4], [4.06, 3.38, 29.61], [5.4, 4.14, 28.67], [3.34, 4.82, 27.86], [4.61, 5.58, 39.1], [2.51, 6.31, 38.31], [3.84, 7.04, 37.36], [2.18, 0.45, 36.58], [3.84, 7.04, 34.75], [2.18, 0.46, 34.0], [4.61, 5.58, 32.98], [2.52, 6.31, 32.22], [4.61, 5.6, 30.38], [2.53, 6.31, 29.61], [3.84, 7.06, 28.51], [2.16, 0.39, 27.83], [3.5, 1.19, 39.1], [1.41, 1.92, 38.31], [2.73, 2.65, 37.36], [0.64, 3.38, 36.58], [2.73, 2.65, 34.75], [0.64, 3.38, 34.0], [3.5, 1.19, 32.98], [1.41, 1.92, 32.23], [3.51, 1.18, 30.37], [1.4, 1.89, 29.62], [2.71, 2.62, 28.65], [0.59, 3.37, 27.83]], "largest_force_eV_per_A": 0.017}, "run_times": ["structure search with the learned potential PET-MAD and D3 (144 atoms): 273 s on 16 vCPUs (AMD EPYC).", "r²SCAN+rVV10 potentials and edges of a bulk crystal in our DFT code (14 atoms): 9 s on 16 vCPUs (Intel Xeon).", "HSE06 band edges of a bulk crystal in our DFT code (14 atoms): 10 s on 16 vCPUs (AMD EPYC).", "r²SCAN+rVV10 relaxation of a slab in our DFT code, 5 runs (60 to 144 atoms): 48 to 868 s each on 16 vCPUs (AMD EPYC, Intel Xeon).", "r²SCAN+rVV10 single point of a slab in our DFT code, 5 runs (60 to 144 atoms): 27 to 409 s each on 16 vCPUs (AMD EPYC, Intel Xeon)."]}